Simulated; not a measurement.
{"material": "Fd-3m Si(100) on Pa-3 SrN₂O₆(100)", "family": "junctions of semiconductors and insulators", "design": {"substrate": "SrN2O6", "film": "Si", "fit": 1}, "method": "One abrupt interface between two stoichiometric slabs in vacuum, at 0 K, with the film strained to the substrate. Indices are on the axes of each space group's standard setting. Each crystal was relaxed beforehand in r²SCAN+rVV10 in VASP. The learned potential PET-MAD ranked its faces and endings, and with D3 chose the arrangement, and but for magnetic metals and some other magnets set the film's thinning and inner displacements and each slab's far face, which DFT holds as they are. r²SCAN+rVV10 in our DFT code (PAW, 480 eV, dipole correction) relaxed up to 6 Å on each side of the interface, and the same atoms of each slab alone, for up to three pairs of endings. The values are those of the pair with the highest work of separation less the cost of its two cuts, which is the potential's less what the bare slabs gain in DFT. Band edges are those of the unstrained bulk crystals in HSE06, plus any spin–orbit shift from r²SCAN in VASP, lined up by the atoms' potentials in each slab's middle, and followed to the interface along any field there.", "check_against_measurements": {"summary": "The valence offsets were compared with published measurements on 103 pairs, whatever face was measured, and the conduction offsets on 40, many of them derived from measured gaps. They were 0.91 and 0.93 eV off (root mean square). Half of the valence offsets were within 0.38 eV, but 19 missed by over 1 eV, and the worst by 3.9 eV. Sorted afterwards, those with a face that is said to be made neutral by a partly filled plane, or with a warning of a field, did no better than predicting no change, and those with a gap of over 6 eV were about 1.2 eV off. The work and the dipole are unchecked. About a fifth of the library was added after this comparison: most of its magnets, ordered alloys and semimetals, every crystal of over 24 atoms, and those with Pr, Nd or a noble gas.", "properties": {"valence offset": {"bar": "missed, with a mean error in a change of 0.92 eV, against a bar of 0.35 and 1.76 for predicting no change", "least_change_taken_as_resolved": "0.95 eV"}, "conduction offset": {"bar": "missed, with a mean error in a change of 0.70 eV, against a bar of 0.35 and 1.42 for predicting no change", "least_change_taken_as_resolved": "0.95 eV"}}}, "known_limit": "Our DFT code often warns that a k-mesh, which is shifted off Γ, lacks the crystal's symmetry. For 107 bulk crystals with that warning, the HSE06 gaps were within 0.1 eV of VASP's. Its effect on the slabs is untested.", "warnings": ["Only those faces of SrN₂O₆ that have small cells were tried, so it may have one of lower energy.", "Nothing tests how far the two crystals would react in time, or whether this interface could be grown. Other faces, endings or oxygen contents can give very different values."], "substrate": {"formula": "SrN2O6", "space_group": "Pa-3", "lattice_lengths_A": [7.684, 7.684, 7.684], "face": "(100)", "cells_in_the_ending": 1, "outer_planes_before_relaxing": "O₄, N₂ at 0.5 Å, Sr₂O₂ at 1.7 Å, O₂ at 1.9 Å", "on_the_relaxed_bare_face": "each element's outermost atom lies at a depth of 0.0 Å for O, 0.6 Å for N and 1.9 Å for Sr", "hse06_gap_eV": 5.78, "r2scan_rvv10_gap_without_spin_orbit_coupling_eV": 4.31, "spin_orbit_coupling_included": true, "bare_ionisation_energy_eV": 9.64, "bare_electron_affinity_eV": 3.86}, "film": {"formula": "Si", "space_group": "Fd-3m", "lattice_lengths_A": [5.431, 5.431, 5.431], "face": "(100)", "cells_in_the_ending": 1, "outer_planes_before_relaxing": "Si, Si at 1.4 Å, Si at 2.7 Å", "note": "The lattice lengths are the unstrained crystal's, and the bare levels the strained film's.", "hse06_gap_eV": 1.12, "r2scan_rvv10_gap_without_spin_orbit_coupling_eV": 0.72, "spin_orbit_coupling_included": false, "bare_ionisation_energy_eV": 5.37, "bare_electron_affinity_eV": 4.25}, "fit": "4 cells of Si(100) on 1 of SrN₂O₆(100), with [011] along [010], in 59.0 Å² and 166 atoms; the film is strained by +0.0% and +0.0% in the plane and +0.0% along its normal", "values": {"valence_offset_eV": 4.78, "conduction_offset_eV": 0.11, "work_of_separation_J_per_m2": 0.7, "shortest_distance_across_A": 1.88, "interface_dipole_eV": 0.51, "alignment": "between types I and II, as the two conduction edges are nearly level"}, "standard_errors": {}, "definitions": {"valence_offset_eV": "The film's valence edge less the substrate's.", "conduction_offset_eV": "The film's conduction edge less the substrate's.", "work_of_separation_J_per_m2": "The energy to part the interface into two relaxed slabs, with the film still strained.", "shortest_distance_across_A": "The shortest distance between an atom of the substrate and one of the film.", "interface_dipole_eV": "How far joining raises the film's levels against the substrate's, from where a common vacuum level puts them."}, "search": ["the learned potential PET-MAD, with D3's dispersion, relaxed 32 placings, and has a work of separation of 0.90 J/m² for this one", "SrN₂O₆ ends, before relaxing and in one cell of its face, in O₄, N₂ at 0.5 Å, Sr₂O₂ at 1.7 Å, O₂ at 1.9 Å", "Si ends, before relaxing and in one cell of its face, in Si, Si at 1.4 Å, Si at 2.7 Å", "the far face of Si, away from the interface, is capped with hydrogen, which the count of atoms includes"], "other_endings": [], "bonding": "shortest distance across 1.88 Å (Si–O, the film's atom first); contacts within 1.17 times their covalent radii and 0.7 Å of both atoms' shortest: Si–O 3.4 per nm² at 1.88 Å, Si–Sr 3.4 per nm² at 3.25 Å", "structure": {"cell_A": [[7.684, 0.0, 0.0], [0.0, 7.684, 0.0], [0.0, 0.0, 57.6]], "symbols": "O O O O N N O O Sr Sr O O N N O O O O O O O O N N O O Sr Sr O O N N O O O O O O O O N N O O Sr Sr O O N N O O O O O O O O N N O O Sr Sr O O N N O O O O O O O O N N O O Sr Sr O O N N O O O O Si Si Si Si Si Si Si Si Si Si Si Si Si Si Si Si Si H H Si Si Si Si Si Si Si Si Si Si Si Si Si Si Si Si Si H H Si Si Si Si Si Si Si Si Si Si Si Si Si Si Si Si Si H H Si Si Si Si Si Si Si Si Si Si Si Si Si Si Si Si Si H H", "substrate_atoms": 90, "positions_from_the_learned_potential_A": [[5.63, 3.28, 7.04], [5.9, 7.11, 7.04], [7.39, 2.01, 7.28], [4.14, 5.86, 7.28], [5.25, 6.26, 7.66], [6.28, 2.42, 7.65], [5.74, 5.78, 8.74], [5.78, 1.94, 8.73], [7.62, 0.01, 8.98], [3.91, 3.85, 8.98], [2.25, 1.55, 8.95], [1.59, 5.4, 8.96], [2.69, 1.15, 10.06], [1.15, 4.99, 10.06], [0.22, 5.59, 10.63], [3.62, 1.75, 10.62], [1.66, 3.98, 10.6], [2.17, 0.14, 10.6], [5.99, 0.17, 11.09], [5.53, 4.0, 11.09], [4.03, 5.57, 11.13], [7.5, 1.72, 11.14], [5.05, 5.03, 11.62], [6.48, 1.19, 11.62], [5.59, 5.52, 12.64], [5.94, 1.68, 12.64], [0.0, 3.84, 12.81], [3.84, 0.0, 12.81], [2.1, 2.17, 12.98], [1.74, 6.01, 12.98], [2.65, 2.65, 14.01], [1.2, 6.49, 14.01], [3.67, 2.1, 14.49], [0.17, 5.94, 14.49], [1.68, 7.52, 14.55], [2.17, 3.67, 14.55], [6.01, 3.67, 14.91], [5.52, 7.52, 14.91], [7.52, 2.1, 14.98], [4.01, 5.94, 14.98], [5.04, 6.49, 15.46], [6.49, 2.65, 15.46], [5.59, 6.01, 16.48], [5.94, 2.17, 16.48], [0.0, 0.0, 16.65], [3.84, 3.84, 16.65], [2.1, 1.68, 16.82], [1.74, 5.52, 16.82], [2.65, 1.2, 17.85], [1.2, 5.04, 17.85], [0.17, 5.59, 18.33], [3.67, 1.74, 18.33], [1.68, 4.01, 18.4], [2.17, 0.17, 18.4], [6.01, 0.17, 18.75], [5.52, 4.01, 18.75], [4.01, 5.59, 18.82], [7.52, 1.74, 18.82], [5.04, 5.04, 19.3], [6.49, 1.2, 19.3], [5.59, 5.52, 20.33], [5.94, 1.68, 20.33], [0.0, 3.84, 20.49], [3.84, 0.0, 20.49], [2.08, 2.14, 20.78], [1.74, 6.01, 20.79], [2.61, 2.59, 21.81], [1.22, 6.44, 21.83], [3.64, 2.04, 22.29], [0.19, 5.88, 22.29], [1.7, 7.43, 22.42], [2.13, 3.6, 22.38], [6.06, 3.62, 22.7], [5.46, 7.47, 22.71], [7.51, 2.02, 22.8], [4.01, 5.87, 22.78], [4.99, 6.46, 23.27], [6.53, 2.62, 23.27], [5.51, 6.04, 24.33], [6.0, 2.2, 24.34], [7.63, 7.6, 24.35], [3.88, 3.77, 24.33], [2.24, 1.49, 24.77], [1.56, 5.25, 24.77], [2.72, 0.89, 25.73], [1.08, 4.7, 25.77], [7.57, 5.16, 26.14], [3.91, 1.33, 26.14], [1.61, 3.8, 26.38], [2.2, 7.62, 26.28], [3.82, 0.76, 49.19], [5.74, 1.09, 47.9], [5.74, 6.85, 46.54], [3.82, 6.82, 45.18], [3.81, 1.06, 43.83], [5.74, 1.06, 42.47], [5.74, 6.82, 41.12], [3.81, 6.82, 39.76], [3.81, 1.06, 38.4], [5.74, 1.06, 37.04], [5.74, 6.82, 35.68], [3.81, 6.82, 34.33], [3.81, 1.06, 32.97], [5.74, 1.07, 31.68], [5.71, 6.83, 30.37], [3.92, 6.76, 28.84], [4.62, 1.07, 27.81], [3.82, 1.32, 50.56], [3.83, 6.98, 49.41], [3.82, 4.61, 49.19], [5.74, 4.93, 47.9], [5.74, 3.01, 46.54], [3.82, 2.98, 45.18], [3.81, 4.9, 43.83], [5.74, 4.9, 42.47], [5.74, 2.98, 41.12], [3.81, 2.98, 39.76], [3.81, 4.9, 38.4], [5.74, 4.9, 37.04], [5.74, 2.98, 35.68], [3.81, 2.98, 34.33], [3.81, 4.9, 32.97], [5.73, 4.91, 31.68], [5.76, 2.99, 30.37], [3.95, 3.06, 28.9], [4.49, 4.89, 27.47], [3.82, 5.17, 50.56], [3.83, 3.14, 49.41], [7.66, 0.76, 49.19], [1.9, 1.09, 47.9], [1.9, 6.85, 46.54], [7.66, 6.82, 45.18], [7.66, 1.06, 43.83], [1.89, 1.06, 42.47], [1.89, 6.82, 41.12], [7.66, 6.82, 39.76], [7.66, 1.06, 38.4], [1.89, 1.06, 37.04], [1.89, 6.82, 35.68], [7.66, 6.82, 34.33], [7.66, 1.06, 32.97], [1.9, 1.06, 31.54], [1.89, 6.82, 30.12], [7.52, 6.89, 28.9], [6.99, 1.05, 27.48], [7.66, 1.32, 50.56], [7.67, 6.98, 49.41], [7.66, 4.61, 49.19], [1.9, 4.93, 47.9], [1.9, 3.01, 46.54], [7.66, 2.98, 45.18], [7.66, 4.9, 43.83], [1.89, 4.9, 42.47], [1.89, 2.98, 41.12], [7.66, 2.98, 39.76], [7.66, 4.9, 38.4], [1.89, 4.9, 37.04], [1.89, 2.98, 35.68], [7.66, 2.98, 34.33], [7.66, 4.9, 32.97], [1.89, 4.9, 31.54], [1.9, 2.98, 30.12], [7.56, 2.92, 28.85], [6.86, 4.92, 27.82], [7.66, 5.17, 50.56], [7.67, 3.14, 49.41]], "relaxed_positions_A": [[5.63, 3.28, 7.04], [5.9, 7.11, 7.04], [7.39, 2.01, 7.28], [4.14, 5.86, 7.28], [5.25, 6.26, 7.66], [6.28, 2.42, 7.65], [5.74, 5.78, 8.74], [5.78, 1.94, 8.73], [7.62, 0.01, 8.98], [3.91, 3.85, 8.98], [2.25, 1.55, 8.95], [1.59, 5.4, 8.96], [2.69, 1.15, 10.06], [1.15, 4.99, 10.06], [0.22, 5.59, 10.63], [3.62, 1.75, 10.62], [1.66, 3.98, 10.6], [2.17, 0.14, 10.6], [5.99, 0.17, 11.09], [5.53, 4.0, 11.09], [4.03, 5.57, 11.13], [7.5, 1.72, 11.14], [5.05, 5.03, 11.62], [6.48, 1.19, 11.62], [5.59, 5.52, 12.64], [5.94, 1.68, 12.64], [0.0, 3.84, 12.81], [3.84, 0.0, 12.81], [2.1, 2.17, 12.98], [1.74, 6.01, 12.98], [2.65, 2.65, 14.01], [1.2, 6.49, 14.01], [3.67, 2.1, 14.49], [0.17, 5.94, 14.49], [1.68, 7.52, 14.55], [2.17, 3.67, 14.55], [6.01, 3.67, 14.91], [5.52, 7.52, 14.91], [7.52, 2.1, 14.98], [4.01, 5.94, 14.98], [5.04, 6.49, 15.46], [6.49, 2.65, 15.46], [5.59, 6.01, 16.48], [5.94, 2.17, 16.48], [0.0, 0.0, 16.65], [3.84, 3.84, 16.65], [2.1, 1.68, 16.82], [1.74, 5.52, 16.82], [2.65, 1.2, 17.85], [1.2, 5.04, 17.85], [0.17, 5.59, 18.33], [3.67, 1.74, 18.33], [1.68, 4.01, 18.4], [2.17, 0.17, 18.4], [6.01, 0.17, 18.75], [5.52, 4.01, 18.75], [4.01, 5.59, 18.82], [7.52, 1.74, 18.82], [5.04, 5.04, 19.3], [6.49, 1.2, 19.3], [5.59, 5.52, 20.33], [5.94, 1.68, 20.33], [0.0, 3.84, 20.49], [3.84, 0.0, 20.49], [2.09, 2.16, 20.68], [1.75, 6.0, 20.68], [2.64, 2.63, 21.7], [1.2, 6.48, 21.7], [3.67, 2.1, 22.16], [0.16, 5.94, 22.16], [1.69, 7.48, 22.27], [2.14, 3.63, 22.27], [6.06, 3.66, 22.62], [5.46, 7.51, 22.61], [7.52, 2.05, 22.68], [4.0, 5.89, 22.68], [5.0, 6.48, 23.16], [6.51, 2.63, 23.16], [5.54, 6.03, 24.2], [5.98, 2.19, 24.2], [7.68, 7.63, 24.35], [3.84, 3.79, 24.35], [2.25, 1.53, 24.57], [1.58, 5.37, 24.58], [2.74, 0.94, 25.55], [1.09, 4.78, 25.56], [7.63, 5.27, 25.99], [3.89, 1.43, 25.99], [1.62, 3.82, 26.1], [2.2, 7.67, 26.1], [3.84, 0.83, 49.06], [5.76, 1.16, 47.77], [5.76, 6.92, 46.42], [3.84, 6.89, 45.06], [3.83, 1.13, 43.71], [5.75, 1.13, 42.35], [5.75, 6.89, 40.99], [3.83, 6.89, 39.63], [3.83, 1.13, 38.28], [5.75, 1.13, 36.92], [5.75, 6.89, 35.56], [3.83, 6.89, 34.2], [3.83, 1.13, 32.85], [5.76, 1.12, 31.54], [5.72, 6.88, 30.23], [3.93, 6.81, 28.7], [4.63, 1.14, 27.7], [3.84, 1.39, 50.44], [3.84, 7.05, 49.29], [3.84, 4.67, 49.06], [5.76, 5.0, 47.77], [5.76, 3.07, 46.42], [3.84, 3.05, 45.06], [3.83, 4.97, 43.71], [5.75, 4.97, 42.35], [5.75, 3.05, 40.99], [3.83, 3.05, 39.63], [3.83, 4.97, 38.28], [5.75, 4.97, 36.92], [5.75, 3.05, 35.56], [3.83, 3.05, 34.2], [3.83, 4.97, 32.85], [5.75, 4.96, 31.54], [5.78, 3.04, 30.23], [3.97, 3.15, 28.76], [4.5, 4.97, 27.3], [3.84, 5.23, 50.44], [3.84, 3.2, 49.29], [7.68, 0.83, 49.06], [1.92, 1.16, 47.77], [1.92, 6.92, 46.42], [7.68, 6.89, 45.06], [7.67, 1.13, 43.71], [1.91, 1.13, 42.35], [1.91, 6.89, 40.99], [7.67, 6.89, 39.63], [7.67, 1.13, 38.28], [1.91, 1.13, 36.92], [1.91, 6.89, 35.56], [7.67, 6.89, 34.2], [7.67, 1.13, 32.85], [1.92, 1.13, 31.4], [1.9, 6.9, 29.98], [7.54, 6.99, 28.76], [7.01, 1.12, 27.3], [7.68, 1.39, 50.44], [7.68, 7.05, 49.29], [7.68, 4.67, 49.06], [1.92, 5.0, 47.77], [1.92, 3.07, 46.42], [7.68, 3.05, 45.06], [7.67, 4.97, 43.71], [1.91, 4.97, 42.35], [1.91, 3.05, 40.99], [7.67, 3.05, 39.63], [7.67, 4.97, 38.28], [1.91, 4.97, 36.92], [1.91, 3.05, 35.56], [7.67, 3.05, 34.2], [7.67, 4.97, 32.85], [1.9, 4.97, 31.4], [1.92, 3.05, 29.98], [7.57, 2.97, 28.7], [6.88, 4.99, 27.7], [7.68, 5.23, 50.44], [7.68, 3.2, 49.29]], "largest_force_eV_per_A": 0.243}, "run_times": ["structure search with the learned potential PET-MAD and D3 (166 atoms): 508 s on 16 vCPUs (AMD EPYC).", "r²SCAN+rVV10 potentials and edges of a bulk crystal in our DFT code, 2 runs (2 to 36 atoms): 5 to 6 s each on 16 vCPUs (AMD EPYC, Intel Xeon).", "HSE06 band edges of a bulk crystal in our DFT code (36 atoms): 16 s on 60 vCPUs (AMD EPYC).", "HSE06 band edges of a bulk crystal in our DFT code (2 atoms): 6 s on 16 vCPUs (Intel Xeon).", "r²SCAN+rVV10 relaxation of a slab in our DFT code, 3 runs (76 to 166 atoms): 88 to 924 s each on 16 vCPUs (AMD EPYC, Intel Xeon).", "r²SCAN+rVV10 single point of a slab in our DFT code, 3 runs (76 to 166 atoms): 26 to 189 s each on 16 vCPUs (AMD EPYC, Intel Xeon)."]}